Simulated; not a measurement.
{"material": "Fm-3m Co₂FeAl(110) on I-42d CuInS₂(110)", "family": "metals on semiconductors and insulators", "design": {"substrate": "CuInS2", "film": "Co2FeAl", "fit": 1}, "method": "One abrupt interface between two stoichiometric slabs in vacuum, at 0 K, with the film strained to the substrate. Indices are on the axes of each space group's standard setting. Each crystal was relaxed beforehand in r²SCAN+rVV10 in VASP. The learned potential PET-MAD ranked its faces and endings, and with D3 chose the arrangement, and but for magnetic metals and some other magnets set the film's thinning and inner displacements and each slab's far face, which DFT holds as they are. r²SCAN+rVV10 in our DFT code (PAW, 480 eV, dipole correction) relaxed up to 6 Å on each side of the interface, and the same atoms of each slab alone, for up to three pairs of endings. The values are those of the pair with the highest work of separation less the cost of its two cuts, which is the potential's less what the bare slabs gain in DFT. Band edges are those of the unstrained bulk crystals in HSE06, plus any spin–orbit shift from r²SCAN in VASP, lined up by the atoms' potentials in each slab's middle, and followed to the interface along any field there.", "check_against_measurements": {"summary": "The barriers were compared with published measurements on 249 pairs, whatever face was measured and with a pair's two barriers related by its measured gap, and were 0.45 eV off for electrons and 0.53 for holes (root mean square), with the largest misses on wide gaps. Their differences between two substrates under one metal beat predicting none, though for electrons only narrowly without the gaps of over 5 eV, but those between two metals on one substrate didn't: they were 0.44 eV off against 0.38, though 70% of those measured at 0.2 eV or more had the right sign. The works were compared with those of 62 pairs, mostly from liquid drops on ceramics or glass and then raised by 28% (the median by which the solid metals' calculated surface energies exceed their liquids' measured surface tensions), and were 0.76 J/m² too high on average, most of all on nitrides, SiC and diamond, and their differences were worse than predicting none (1.04 against 0.54 J/m²). The dipole is unchecked. Where two metals' barriers were calculated to differ by 0.65 eV or more, the measured difference was typically a third of that, so a ranking of metals is the calculation's, and may not hold in real contacts. The 25 electron barriers that were calculated at 0.6 eV or less, with 1.5 eV or more for holes, were 0.5 eV too low on average. About a fifth of the library was added after this comparison: most of its magnets, ordered alloys and semimetals, every crystal of over 24 atoms, and those with Pr, Nd or a noble gas. Eleven electron barriers with those metals, seven of them Cr's, were then 0.77 eV off, or 0.43 without Cr on BN, which was 2.2 eV too low. Three more were stopped unfinished.", "properties": {"electron barrier": {"bar": "missed, with an error in a change of substrate of 0.63 eV, against a bar of 0.40 and 1.31 for predicting no change", "least_change_taken_as_resolved": "0.65 eV"}, "hole barrier": {"bar": "missed, with an error in a change of substrate of 0.80 eV, against a bar of 0.40 and 1.71 for predicting no change", "least_change_taken_as_resolved": "0.8 eV"}}, "failed": {"a barrier's change between two metals on one substrate": "an error of 0.44 eV, against a bar of 0.40 and 0.38 for predicting no change", "work of separation": "an error in a change of 1.04 J/m², against a bar of 0.45 and 0.54 for predicting no change"}}, "known_limit": "Against measurements of liquid metals on crystals with a gap, this method's works of separation did worse than predicting no change. They are those of ideal, clean faces, and can be many times the measured ones, above all on diamond, SiC and nitrides. Our DFT code often warns that a k-mesh, which is shifted off Γ, lacks the crystal's symmetry. For 107 bulk crystals with that warning, the HSE06 gaps were within 0.1 eV of VASP's. Its effect on the slabs is untested.", "warnings": ["Nothing tests how far the two crystals would react in time, or whether this interface could be grown. Other faces, endings or oxygen contents can give very different values."], "caution": "Some of these results are doubtful; see the notes after them.", "substrate": {"formula": "CuInS2", "space_group": "I-42d", "lattice_lengths_A": [5.497, 5.497, 11.102], "face": "(110)", "cells_in_the_ending": 1, "outer_planes_before_relaxing": "CuInS₂, CuInS₂ at 2.1 Å", "on_the_relaxed_bare_face": "each element's outermost atom lies at a depth of 0.0 Å for S, 0.7 Å for In and 0.8 Å for Cu", "hse06_gap_eV": 1.19, "r2scan_rvv10_gap_without_spin_orbit_coupling_eV": 0.36, "spin_orbit_coupling_included": true, "bare_ionisation_energy_eV": 5.83, "bare_electron_affinity_eV": 4.64}, "film": {"formula": "Co2FeAl", "space_group": "Fm-3m", "lattice_lengths_A": [5.644, 5.644, 5.644], "face": "(110)", "cells_in_the_ending": 1, "outer_planes_before_relaxing": "Co₂FeAl, Co₂FeAl at 2.0 Å", "on_the_relaxed_bare_face": "each element's outermost atom lies at a depth of 0.0 Å for Al, 0.1 Å for Co and 0.2 Å for Fe", "note": "The lattice lengths are the unstrained crystal's, and the bare levels the strained film's.", "bare_work_function_eV": 4.88}, "fit": "2 cells of Co₂FeAl(110) on 1 of CuInS₂(110), with [1-12] along [1-11], in 43.2 Å² and 96 atoms; the film is strained by −1.6% and −2.6% in the plane and +2.3% along its normal", "values": {"electron_barrier_eV": -0.03, "hole_barrier_eV": 1.22, "work_of_separation_J_per_m2": 1.83, "shortest_distance_across_A": 2.2, "interface_dipole_eV": 0.26}, "standard_errors": {"electron_barrier_eV": 0.2, "hole_barrier_eV": 0.2, "interface_dipole_eV": 0.2}, "definitions": {"electron_barrier_eV": "The substrate's conduction edge less the Fermi level.", "hole_barrier_eV": "The Fermi level less the substrate's valence edge.", "work_of_separation_J_per_m2": "The energy to part the interface into two relaxed slabs, with the film still strained.", "shortest_distance_across_A": "The shortest distance between an atom of the substrate and one of the film.", "interface_dipole_eV": "How far joining raises the film's levels against the substrate's, from where a common vacuum level puts them.", "standard_errors": "Rough allowances for tied endings, a field in a slab, charge in r²SCAN's bands or a semimetal's gap on the k-mesh. They aren't statistical, and leave out the method's own error."}, "search": ["the learned potential PET-MAD, with D3's dispersion, relaxed 32 placings, and has a work of separation of 1.73 J/m² for this one", "CuInS₂ ends, before relaxing and in one cell of its face, in CuInS₂, CuInS₂ at 2.1 Å", "Co₂FeAl ends, before relaxing and in one cell of its face, in Co₂FeAl, Co₂FeAl at 2.0 Å", "the potential has no spin, and was given Ni in place of Co and Cr in place of Fe", "in the search, ferromagnetic Co₂FeAl kept its bulk's structure throughout"], "other_endings": [], "bonding": "shortest distance across 2.20 Å (Co–S, the film's atom first); contacts within 1.17 times their covalent radii and 0.7 Å of both atoms' shortest: Co–S 7.0 per nm² at 2.20–2.34 Å, Fe–Cu 2.3 per nm² at 2.41 Å, Co–In 2.3 per nm² at 2.50 Å, Fe–S 4.6 per nm² at 2.52–2.67 Å, Al–Cu 2.3 per nm² at 2.58 Å, Co–Cu 4.6 per nm² at 2.72–2.97 Å, Fe–In 2.3 per nm² at 2.79 Å, Al–In 2.3 per nm² at 2.89 Å", "structure": {"cell_A": [[6.777, 0.0, 0.0], [-2.318, 6.368, 0.0], [0.0, 0.0, 48.0]], "symbols": "S Cu In S S Cu In S S Cu In S S Cu In S S Cu In S S Cu In S S Cu In S S Cu In S S Cu In S S Cu In S S Cu In S S Cu In S Co Co Fe Al Co Co Fe Al Co Co Fe Al Co Co Fe Al Co Co Fe Al Co Co Fe Al Co Co Fe Al Co Co Fe Al Co Co Fe Al Co Co Fe Al Co Co Fe Al Co Co Fe Al", "substrate_atoms": 48, "positions_from_the_learned_potential_A": [[5.7, 0.84, 7.21], [-0.85, 2.98, 7.89], [1.35, 6.0, 7.82], [1.05, 3.77, 7.09], [4.34, 3.92, 9.15], [2.06, 3.31, 9.07], [0.07, 0.03, 9.24], [2.33, 0.98, 9.38], [1.14, 4.06, 11.06], [1.09, 6.37, 11.17], [5.59, 3.18, 11.17], [5.59, 0.7, 11.29], [2.19, 0.7, 13.01], [0.0, 0.0, 13.12], [2.23, 3.18, 13.12], [4.55, 4.07, 13.23], [5.7, 0.89, 14.95], [-1.16, 3.18, 15.06], [3.39, -0.0, 15.06], [1.03, 3.89, 15.18], [4.42, 3.89, 16.89], [2.23, 3.18, 17.01], [0.0, 0.0, 17.01], [2.32, 0.89, 17.12], [1.16, 4.07, 18.84], [3.39, -0.0, 18.95], [-1.16, 3.18, 18.95], [5.58, 0.7, 19.06], [2.19, 0.7, 20.78], [0.0, 0.0, 20.89], [2.23, 3.18, 20.89], [4.55, 4.07, 21.01], [5.7, 0.89, 22.72], [-1.16, 3.18, 22.84], [3.39, -0.0, 22.84], [1.03, 3.89, 22.95], [4.43, 3.92, 24.67], [2.31, 3.1, 24.66], [6.76, 0.03, 24.79], [2.34, 0.83, 24.95], [1.17, 3.95, 26.45], [1.13, 6.22, 26.72], [5.54, 3.35, 26.86], [5.53, 0.82, 26.82], [2.48, 0.08, 28.8], [-0.07, 0.54, 28.68], [2.01, 2.71, 28.42], [4.36, 4.38, 28.97], [2.24, 4.0, 40.91], [-0.03, 5.59, 40.91], [-0.01, 3.2, 40.91], [4.49, 4.79, 40.91], [-1.15, 4.0, 38.87], [1.12, 2.4, 38.87], [1.15, 0.02, 38.87], [1.1, 4.79, 38.87], [2.24, 4.0, 36.83], [-0.03, 5.59, 36.83], [-0.01, 3.2, 36.83], [4.49, 4.79, 36.83], [-1.15, 4.0, 34.79], [1.12, 2.4, 34.79], [1.15, 0.02, 34.79], [1.1, 4.79, 34.79], [2.24, 4.0, 32.75], [-0.03, 5.59, 32.75], [-0.01, 3.2, 32.75], [4.49, 4.79, 32.75], [-1.15, 4.0, 30.7], [1.12, 2.4, 30.7], [1.15, 0.02, 30.7], [1.1, 4.79, 30.7], [0.01, 0.81, 40.91], [4.51, 2.4, 40.91], [4.54, 0.02, 40.91], [2.26, 1.61, 40.91], [3.4, 0.81, 38.87], [3.35, 5.59, 38.87], [3.38, 3.2, 38.87], [5.65, 1.61, 38.87], [0.01, 0.81, 36.83], [4.51, 2.4, 36.83], [4.54, 0.02, 36.83], [2.26, 1.61, 36.83], [3.4, 0.81, 34.79], [3.35, 5.59, 34.79], [3.38, 3.2, 34.79], [5.65, 1.61, 34.79], [0.01, 0.81, 32.75], [4.51, 2.4, 32.75], [4.54, 0.02, 32.75], [2.26, 1.61, 32.75], [3.4, 0.81, 30.7], [3.35, 5.59, 30.7], [3.38, 3.2, 30.7], [5.65, 1.61, 30.7]], "relaxed_positions_A": [[5.7, 0.84, 7.21], [-0.85, 2.98, 7.89], [1.35, 6.0, 7.82], [1.05, 3.77, 7.09], [4.34, 3.92, 9.15], [2.06, 3.31, 9.07], [0.07, 0.03, 9.24], [2.33, 0.98, 9.38], [1.14, 4.06, 11.06], [1.09, 6.37, 11.17], [5.59, 3.18, 11.17], [5.59, 0.7, 11.29], [2.19, 0.7, 13.01], [0.0, 0.0, 13.12], [2.23, 3.18, 13.12], [4.55, 4.07, 13.23], [5.7, 0.89, 14.95], [-1.16, 3.18, 15.06], [3.39, 0.0, 15.06], [1.03, 3.89, 15.18], [4.42, 3.89, 16.89], [2.23, 3.18, 17.01], [0.0, 0.0, 17.01], [2.32, 0.89, 17.12], [1.16, 4.07, 18.84], [3.39, 0.0, 18.95], [-1.16, 3.18, 18.95], [5.58, 0.7, 19.06], [2.19, 0.7, 20.78], [0.0, 0.0, 20.89], [2.23, 3.18, 20.89], [4.55, 4.07, 21.01], [5.7, 0.89, 22.72], [-1.16, 3.18, 22.84], [3.39, 0.0, 22.84], [1.03, 3.89, 22.95], [4.4, 3.94, 24.66], [2.27, 3.13, 24.71], [6.79, 0.07, 24.81], [2.37, 0.86, 24.93], [1.12, 4.01, 26.47], [1.21, 6.27, 26.69], [5.48, 3.35, 26.83], [5.62, 0.81, 26.89], [2.51, 0.48, 28.63], [0.09, 0.39, 28.75], [1.72, 2.91, 28.58], [4.5, 4.31, 29.04], [2.21, 3.79, 40.94], [-0.06, 5.38, 40.94], [-0.04, 2.99, 40.94], [4.46, 4.59, 40.94], [-1.18, 3.79, 38.9], [1.1, 2.2, 38.9], [1.12, -0.19, 38.9], [1.07, 4.59, 38.9], [2.21, 3.79, 36.86], [-0.06, 5.38, 36.86], [-0.04, 2.99, 36.86], [4.46, 4.59, 36.86], [-1.19, 3.79, 34.85], [1.1, 2.19, 34.84], [1.11, -0.19, 34.84], [1.07, 4.58, 34.85], [2.21, 3.78, 32.82], [-0.07, 5.37, 32.83], [-0.05, 2.99, 32.85], [4.45, 4.59, 32.84], [-1.2, 3.79, 30.88], [1.06, 2.2, 30.88], [1.16, -0.2, 30.83], [1.06, 4.58, 30.84], [-0.02, 0.61, 40.94], [4.48, 2.2, 40.94], [4.51, -0.19, 40.94], [2.23, 1.4, 40.94], [3.37, 0.61, 38.9], [3.33, 5.38, 38.9], [3.35, 2.99, 38.9], [5.62, 1.4, 38.9], [-0.02, 0.61, 36.86], [4.48, 2.2, 36.86], [4.51, -0.19, 36.86], [2.23, 1.4, 36.86], [3.37, 0.6, 34.83], [3.32, 5.38, 34.83], [3.35, 2.99, 34.85], [5.62, 1.4, 34.84], [-0.03, 0.61, 32.8], [4.48, 2.19, 32.81], [4.51, -0.19, 32.79], [2.24, 1.39, 32.82], [3.35, 0.61, 30.75], [3.35, 5.39, 30.77], [3.34, 2.98, 30.84], [5.6, 1.41, 30.74]], "largest_force_eV_per_A": 0.062}, "notes_on_the_results": {"warnings": ["The Fermi level has reached r²SCAN's own conduction band, whose carriers hold it back, so the barriers are less sure. The edges are read just behind the relaxed atoms.", "A negative barrier's size isn't reliable, since the edges were corrected after the charge had settled, and the k-mesh misses the band's extremum. It means that there is little or no barrier, and that the other is about the gap."]}, "run_times": ["structure search with the learned potential PET-MAD and D3 (96 atoms): 231 s on 16 vCPUs (AMD EPYC).", "r²SCAN+rVV10 potentials and edges of a bulk crystal in our DFT code (8 atoms): 5 s on 16 vCPUs (AMD EPYC).", "HSE06 band edges of a bulk crystal in our DFT code (8 atoms): 9 s on 16 vCPUs (AMD EPYC).", "r²SCAN+rVV10 relaxation of a slab in our DFT code, 3 runs (48 to 96 atoms): 63 to 3,590 s each on 16 vCPUs (AMD EPYC).", "r²SCAN+rVV10 single point of a slab in our DFT code (96 atoms): 340 s on 60 vCPUs (AMD EPYC).", "r²SCAN+rVV10 single point of a slab in our DFT code, 2 runs (48 atoms): 57 to 136 s each on 16 vCPUs (AMD EPYC)."]}